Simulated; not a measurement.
{"material": "P6₃/mmc InSe(0001) on P6₃mc CdS(10-10)", "family": "junctions of semiconductors and insulators", "design": {"substrate": "CdS", "film": "InSe", "fit": 1}, "method": "One abrupt interface between two stoichiometric slabs in vacuum, at 0 K, with the film strained to the substrate. Indices are on the axes of each space group's standard setting. Each crystal was relaxed beforehand in r²SCAN+rVV10 in VASP. The learned potential PET-MAD ranked its faces and endings, and with D3 chose the arrangement, and but for magnetic metals and some other magnets set the film's thinning and inner displacements and each slab's far face, which DFT holds as they are. r²SCAN+rVV10 in our DFT code (PAW, 480 eV, dipole correction) relaxed up to 6 Å on each side of the interface, and the same atoms of each slab alone, for up to three pairs of endings. The values are those of the pair with the highest work of separation less the cost of its two cuts, which is the potential's less what the bare slabs gain in DFT. Band edges are those of the unstrained bulk crystals in HSE06, plus any spin–orbit shift from r²SCAN in VASP, lined up by the atoms' potentials in each slab's middle, and followed to the interface along any field there.", "check_against_measurements": {"summary": "The valence offsets were compared with published measurements on 103 pairs, whatever face was measured, and the conduction offsets on 40, many of them derived from measured gaps. They were 0.91 and 0.93 eV off (root mean square). Half of the valence offsets were within 0.38 eV, but 19 missed by over 1 eV, and the worst by 3.9 eV. Sorted afterwards, those with a face that is said to be made neutral by a partly filled plane, or with a warning of a field, did no better than predicting no change, and those with a gap of over 6 eV were about 1.2 eV off. The work and the dipole are unchecked. About a fifth of the library was added after this comparison: most of its magnets, ordered alloys and semimetals, every crystal of over 24 atoms, and those with Pr, Nd or a noble gas.", "properties": {"valence offset": {"bar": "missed, with a mean error in a change of 0.92 eV, against a bar of 0.35 and 1.76 for predicting no change", "least_change_taken_as_resolved": "0.95 eV"}, "conduction offset": {"bar": "missed, with a mean error in a change of 0.70 eV, against a bar of 0.35 and 1.42 for predicting no change", "least_change_taken_as_resolved": "0.95 eV"}}}, "warnings": ["Nothing tests how far the two crystals would react in time, or whether this interface could be grown. Other faces, endings or oxygen contents can give very different values."], "substrate": {"formula": "CdS", "space_group": "P6_3mc", "lattice_lengths_A": [4.149, 4.149, 6.761], "face": "(10-10)", "cells_in_the_ending": 1, "outer_planes_before_relaxing": "CdS, CdS at 1.2 Å", "on_the_relaxed_bare_face": "each element's outermost atom lies at a depth of 0.0 Å for S and 0.8 Å for Cd", "hse06_gap_eV": 2.19, "r2scan_rvv10_gap_without_spin_orbit_coupling_eV": 1.59, "spin_orbit_coupling_included": true, "bare_ionisation_energy_eV": 6.74, "bare_electron_affinity_eV": 4.55}, "film": {"formula": "InSe", "space_group": "P6_3/mmc", "lattice_lengths_A": [4.026, 4.026, 16.911], "face": "(0001)", "cells_in_the_ending": 1, "outer_planes_before_relaxing": "Se, In at 1.3 Å", "on_the_relaxed_bare_face": "each element's outermost atom lies at a depth of 0.0 Å for Se and 1.3 Å for In", "note": "The lattice lengths are the unstrained crystal's, and the bare levels the strained film's.", "hse06_gap_eV": 1.12, "r2scan_rvv10_gap_without_spin_orbit_coupling_eV": 0.81, "spin_orbit_coupling_included": true, "bare_ionisation_energy_eV": 5.69, "bare_electron_affinity_eV": 4.56}, "fit": "2 cells of InSe(0001) on 1 of CdS(10-10), with [11-20] along [1-210], in 28.1 Å² and 48 atoms; the film is strained by +3.1% and −3.0% in the plane and +0.0% along its normal", "values": {"valence_offset_eV": 0.36, "conduction_offset_eV": -0.71, "work_of_separation_J_per_m2": 0.33, "shortest_distance_across_A": 3.04, "interface_dipole_eV": -0.69, "alignment": "straddling (type I), with the lower conduction edge in InSe and the higher valence edge in InSe"}, "standard_errors": {}, "definitions": {"valence_offset_eV": "The film's valence edge less the substrate's.", "conduction_offset_eV": "The film's conduction edge less the substrate's.", "work_of_separation_J_per_m2": "The energy to part the interface into two relaxed slabs, with the film still strained.", "shortest_distance_across_A": "The shortest distance between an atom of the substrate and one of the film.", "interface_dipole_eV": "How far joining raises the film's levels against the substrate's, from where a common vacuum level puts them."}, "search": ["the learned potential PET-MAD, with D3's dispersion, relaxed 32 placings, and has a work of separation of 0.35 J/m² for this one", "CdS ends, before relaxing and in one cell of its face, in CdS, CdS at 1.2 Å", "InSe ends, before relaxing and in one cell of its face, in Se, In at 1.3 Å"], "other_endings": [], "bonding": "shortest distance across 3.04 Å (Se–Cd, the film's atom first); contacts within 1.17 times their covalent radii and 0.7 Å of both atoms' shortest: Se–Cd 3.6 per nm² at 3.04 Å", "structure": {"cell_A": [[4.149, 0.0, 0.0], [0.0, 6.761, 0.0], [0.0, 0.0, 57.6]], "symbols": "Cd S Cd S Cd S Cd S Cd S Cd S Cd S Cd S Cd S Cd S Cd S Cd S Se In In Se Se In In Se Se In In Se Se In In Se Se In In Se Se In In Se", "substrate_atoms": 24, "positions_from_the_learned_potential_A": [[2.08, 6.3, 7.45], [2.07, 4.02, 6.7], [0.0, 3.36, 7.94], [0.0, 0.77, 8.09], [0.0, 6.71, 10.51], [0.0, 4.18, 10.41], [2.07, 3.38, 11.63], [2.07, 0.84, 11.63], [2.07, 0.0, 14.03], [2.07, 4.22, 14.03], [0.0, 3.38, 15.23], [0.0, 0.84, 15.23], [4.15, 0.0, 17.62], [4.15, 4.22, 17.62], [2.07, 3.38, 18.82], [2.07, 0.84, 18.82], [2.07, 0.0, 21.21], [2.07, 4.22, 21.21], [0.0, 3.38, 22.41], [4.15, 0.84, 22.38], [0.0, 0.04, 24.8], [0.01, 4.2, 24.82], [2.08, 3.1, 25.68], [2.08, 0.68, 26.02], [0.02, 0.14, 50.9], [2.1, 5.82, 49.63], [2.09, 5.83, 46.84], [0.01, 0.14, 45.57], [2.08, 5.84, 42.44], [0.01, 0.15, 41.17], [0.01, 0.17, 38.38], [2.09, 5.85, 37.11], [0.01, 0.15, 33.98], [2.09, 5.84, 32.72], [2.09, 5.9, 29.95], [0.01, 0.14, 28.68], [2.1, 3.52, 50.9], [0.02, 2.44, 49.63], [0.01, 2.44, 46.84], [2.09, 3.52, 45.57], [0.01, 2.46, 42.44], [2.08, 3.53, 41.17], [2.09, 3.55, 38.38], [0.01, 2.47, 37.11], [2.09, 3.53, 33.98], [0.01, 2.46, 32.72], [0.02, 2.45, 29.91], [2.09, 3.58, 28.65]], "relaxed_positions_A": [[2.08, 6.3, 7.45], [2.07, 4.02, 6.7], [0.0, 3.36, 7.94], [0.0, 0.77, 8.09], [0.0, 6.71, 10.51], [0.0, 4.18, 10.41], [2.07, 3.38, 11.63], [2.07, 0.84, 11.63], [2.07, 0.0, 14.03], [2.07, 4.22, 14.03], [0.0, 3.38, 15.23], [0.0, 0.84, 15.23], [4.15, 0.0, 17.62], [4.15, 4.22, 17.62], [2.07, 3.38, 18.82], [2.07, 0.84, 18.82], [2.07, 0.0, 21.21], [2.07, 4.22, 21.21], [0.0, 3.38, 22.39], [4.15, 0.84, 22.39], [0.01, 0.03, 24.8], [0.01, 4.21, 24.82], [2.08, 3.09, 25.66], [2.08, 0.68, 26.04], [0.02, 0.13, 50.9], [2.1, 5.82, 49.63], [2.09, 5.82, 46.84], [0.01, 0.14, 45.57], [2.08, 5.84, 42.43], [0.01, 0.15, 41.17], [0.01, 0.16, 38.38], [2.09, 5.85, 37.11], [0.01, 0.15, 33.98], [2.09, 5.83, 32.72], [2.09, 5.89, 29.95], [0.01, 0.14, 28.68], [2.1, 3.51, 50.9], [0.02, 2.44, 49.63], [0.01, 2.44, 46.84], [2.09, 3.52, 45.57], [0.01, 2.46, 42.43], [2.08, 3.53, 41.17], [2.09, 3.54, 38.38], [0.01, 2.47, 37.11], [2.09, 3.53, 33.98], [0.01, 2.46, 32.71], [0.01, 2.45, 29.91], [2.09, 3.57, 28.66]], "largest_force_eV_per_A": 0.022}, "run_times": ["structure search with the learned potential PET-MAD and D3 (48 atoms): 89 s on 16 vCPUs (Intel Xeon).", "r²SCAN+rVV10 potentials and edges of a bulk crystal in our DFT code, 2 runs (4 to 8 atoms): 5 to 8 s each on 16 vCPUs (Intel Xeon).", "HSE06 band edges of a bulk crystal in our DFT code, 2 runs (4 to 8 atoms): 14 to 23 s each on 16 vCPUs (Intel Xeon).", "r²SCAN+rVV10 relaxation of a slab in our DFT code, 3 runs (24 to 48 atoms): 21 to 90 s each on 16 vCPUs (AMD EPYC).", "r²SCAN+rVV10 single point of a slab in our DFT code, 3 runs (24 to 48 atoms): 18 to 78 s each on 16 vCPUs (AMD EPYC)."]}